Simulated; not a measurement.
{"formula": "FrCuS3", "space_group": "C2/c", "property": "band gap", "method": {"name": "HSE06, without phonons or spin–orbit coupling, but for the values that name the coupling", "program": "dft", "known_error": "In our tests on 80 compounds of Cu or Ag, HSE06 missed the measured gap by 0.35 eV on average, and was usually too narrow."}, "notes": ["HSE06's band edges were sought on its k-mesh, at points where the ground state's bands lie at or near their edges, and where its own levels pointed to a narrower gap. So a place that symmetry doesn't fix is usually taken from those bands, and is only rough.", "The change that spin–orbit coupling makes to the gap is from HSE06 made self-consistent with it.", "Coordinates of k are in the reciprocal axes of the conventional cell.", "The remaining notes are on the crystal's structure and ground state.", "Nearly all the compounds of Fr from which the hull is built are copies of like elements' compounds, so a missing competing phase is likelier than usual."], "structure": {"cell": {"a": 6.073, "b": 13.514, "c": 6.64, "beta": 112.67}, "sites": [["Fr", "4e", 0, 0.0935, 0.25], ["Cu", "4e", 0, 0.7544, 0.25], ["S", "4e", 0, 0.4223, 0.25], ["S", "8f", 0.1526, 0.3378, 0.0721]], "relaxed_in": "r²SCAN+rVV10", "starting_structure": "a guess, made by putting other elements into another crystal's structure, with its cell estimated from like compounds, by learned potentials and a fit to DFT's volumes"}, "values": {"band_gap_eV": 1.93, "gap_type": "indirect", "valence_top_at": "near k = (0.19, 0, 0.13)", "conduction_bottom_at": "zone-boundary point k = (0.5, 0.5, 0)", "least_direct_gap_eV": 2.14, "least_direct_gap_at": "near k = (0.31, 0.45, 0.03)", "band_gap_with_spin_orbit_eV": 1.93, "least_direct_gap_with_spin_orbit_eV": 2.14}, "ground_state": {"method": "r²SCAN+rVV10", "program": "dft", "energy_above_hull_meV_per_atom": 43, "band_gap_eV": 1.14, "band_gap_with_spin_orbit_eV": 1.14, "magnetic_order": "none"}, "run_times": {"this_property": ["HSE06 single point with band energies, 2 runs (10 atoms): 13 s (20 k-points, bands at 2 k-points) and 28 s (60 k-points, bands at 4 k-points) on 16 vCPUs (Intel Xeon).", "HSE06+SOC single point with band energies (10 atoms, 20 k-points, bands at 2 k-points): 10 min on 32 vCPUs (Intel Xeon).", "Together these used 5.7 vCPU-hours."]}}